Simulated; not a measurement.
{"film": "amorphous In–Sn oxide (In:Sn = 5:1)", "defect": "an oxygen vacancy", "series": "Oxygen vacancies in amorphous In–Sn oxide (In:Sn = 5:1), from site to site", "method": "Plane-wave PAW DFT in our DFT code, at the one k-point (¼, ¼, ¼) and at the film's own fixed lattice. r²SCAN found the structures, with the middle of a smooth cutoff at 330 eV in the searches and then at 540 eV. HSE06, DD-PBE0 and HISS are single points at those structures, at 510 eV. DD-PBE0 has 1/ε∞ = 0.242 of exact exchange, by the film's calculated ε∞, and HISS is a double range-separated hybrid. An even number of electrons was relaxed without spin, and then tested for a lower magnetic state in r²SCAN, but in the hybrids only at saddles with a narrow gap. \"HSE06, relaxed\" is no single point, but has each structure converged again in HSE06. At each charge DFT relaxed starting structures about the site, and for a full shell that stayed there a learned potential proposed more. The lowest form at the site was taken, which needn't be the lowest in the cell. Where hops were searched, it then settled, step by step, into any lower minimum that it reaches with its electrons kept, either over less than 0.2 eV or, if that minimum is no hop away, by a way no higher than its lowest hop. Values are for the settled form unless they say otherwise. A vacancy lies at that O site of the perfect film which is left over when all O are matched to those by the least movement, so it can move while trapped electrons stay on some of the same metals. An ionised one often settles at another site, and its main level then includes that move. Annealing, which wasn't done, would let an ionised one find lower sites and the glass close up further about it, and so raise its levels. Where no other start held two electrons, some moved metals or an O by 1 to 3 Å to make room for them, and how fast such a form arises is unknown. A hop moves an O or H by over 1.5 Å to another site, or changes what an H is bonded to. It keeps any trapped electrons at every minimum and saddle on its way, and in r²SCAN has a barrier back of at least 0.15 eV. Its barrier is r²SCAN's highest saddle over the start, with no zero-point energy or correction for images. Where it has several, those within 0.1 eV of that one were tested too, and some lower ones, as where its prefactor is large. Its rate adds the waiting time over any of them that lengthens the wait by a quarter or more in some method. An untested one may still be the slowest. A rate is along that one way, and counts no time in any minimum but the start. A hop's end may fall further. A single hop may be undone, so these aren't the activation energies of diffusion. Climbing-image nudged elastic bands (NEBs) ran towards the likeliest neighbouring minima. A saddle was sought at each hump, and any that converged was relaxed down both sides, until saddles, or NEBs with no hump, joined the two ends, or a few rounds had run. The lowest hops found are given, with each sort of end in turn. Rates are from harmonic transition-state theory with quantum modes and no thermal expansion, times Skodje and Truhlar's tunnelling factor for a parabolic barrier. A prefactor is one saddle's rate divided by exp(−barrier/kT), so it includes the zero-point energy, which the barrier leaves out. Every method's rate has r²SCAN's prefactor, in which any other mode within 15 cm⁻¹ of zero counts as 15. The modes are the whole cell's, at the lower cutoff. Structures and charges are r²SCAN's. A metal counts as bonded to O and to H within 2.65 and 2.45 Å for In and 2.6 and 2.35 Å for Sn. A bond to O is broken or made if it passes that by 0.15 Å on both sides. Coordinates are in Å from the O, the vacant site, the H or the middle of two H.", "film's_making": "The film is modelled by 6 cubic and periodic cells of 155 atoms, with no surface and no hydrogen of their own. They're fully oxidised (In at +3, Sn at +4), so no cation dopes them, and they have no carriers. A learned potential cooled each from a melt, at 30 K/ps from 1,900 to 700 K, at no pressure. Its cations began mixed at random, and cells so small can't show whether they would separate. 3 more of this film's cells were dropped for beginning to crystallise. r²SCAN relaxed the cells to zero pressure, though a cube keeps a shear stress, mostly of 1 to 2 GPa, and aged them: it put a vacancy (neutral, and +2) or a proton at each O, or a hydride beside each metal atom, relaxed, undid that and relaxed again, and kept forms that were over 0.04 eV lower with no O–O or metal–metal bond. A wider search can still find lower ones. A sputtered or ALD film isn't made so, and its structure may differ.", "known_errors": "A random sample of defects was repeated, across some tens of amorphous oxides of In or Sn with various other cations. At the same structures, 55 r²SCAN barriers differed in VASP by 0.04 eV (root mean square; 5% of their mean). Against the RPA at the same structures, 227 barriers differed by 14% of their mean in r²SCAN, 8% in HSE06, 7% in DD-PBE0 and 18% in HISS (root mean squares). On average r²SCAN's were 7% lower, and HISS's 7% higher. The following tests are of the same methods in amorphous In–Ga–Zn oxides, and not in this film. At 34 sites r²SCAN's search was repeated with twice the effort and another seed. Of their 50 lowest barriers, 37 stayed within 0.05 eV. The rest moved by a median of 24%, and three several-fold, mostly as the defect began in another form. At the full cutoff and with opposite finite differences, 12 hops' r²SCAN prefactors moved by 0.08 of a decade (root mean square; 20%), but the harmonic approximation itself wasn't tested. Converged again in cells eight times as large, in r²SCAN at the lower cutoff, 61 barriers moved by 0.10 eV (root mean square; 12% of their mean), and most where the defect rearranges the film widely. Nine more had saddles whose filled level lay over r²SCAN's conduction edge or within 0.3 eV of it, and at least four of those ionised. Even with their electrons kept at the defect, the nine fell by 25% on average (17% in HSE06 at those structures), and two by over 75%. ", "lab_check": "Nothing that this method gives for defects in this film has been checked against measurements. Against six measured amorphous oxides with Sn or Mg, HSE06's gaps were on average 31% too narrow, and HISS's and DD-PBE0's 12 and 15% off (root mean squares). What follows is of the same method in oxides of In, Ga and Zn alone. We found no measured barrier or rate that is known to be this defect's, so these values are unchecked. Models of films' anneals and transistors' drift that were built on like calculations have missed their tests against measurements.", "cell": {"atoms": "In50 Sn10 O95", "side_Å": 12.67, "film's_density_g/cm³": 6.92}, "site": "cell 4, site 121 (In4), an O that was chosen at random, apart from its cell's others, but its defect then led to a lower form of the cell, in which it needn't be a typical one", "charges": [{"charge": "+2", "start": {"vacant_O_site_in_the_perfect_film": {"its_metals_(and_how_many_O_each_has)": "In at 2.04 Å (4 O), In at 2.14 Å (5 O), In at 2.27 Å (6 O), In at 2.47 Å (6 O)", "Bader_charge_e": -1.23, "electron's_potential_energy_over_the_mean_at_O_eV": -0.0}}, "search": "13 relaxations at neighbouring places, 14 NEBs and 10 saddles", "hops": [{"hop": "the vacancy moves", "saddles_on_the_way": 1, "film's_change": {"furthest_move": "O by 2.09 Å", "move_over_0.5_Å": "4 O and 1 In", "bonds_broken": "3 In–O and 1 Sn–O", "bonds_made": "7 In–O"}, "saddle": {"its_unstable_mode_moves_most": "O", "moving_O's_metals": "In at 2.07 Å (5 O), In at 2.16 Å (5 O), Sn at 2.54 Å (6 O)", "atoms_within_3.5_Å_of_the_moving_O_xyz": "O 0.00 0.00 0.00; In 0.88 1.74 -0.68; In -1.91 -1.00 0.04; Sn 0.92 0.52 2.31; O 2.28 -0.40 1.23; O -2.26 0.37 -1.58; In 1.79 -1.29 -1.77; O 0.97 2.31 1.37; O -1.01 -2.79 0.47; O 0.00 -1.12 2.95; O 1.09 1.08 -2.85; In -0.89 0.40 -3.17", "imaginary_wavenumber_cm⁻¹": 158}, "end": {"metals_about_the_emptied_site": "In2Sn"}, "end_over_the_start_eV": {"r²SCAN": 0.07, "HSE06": 0.1, "DD-PBE0": 0.1, "HISS": 0.14, "HSE06, relaxed": 0.23}, "barrier_eV": {"r²SCAN": 0.81, "HSE06": 0.95, "DD-PBE0": 0.94, "HISS": 1.11, "HSE06, relaxed": 1.02}, "barrier's_range_across_methods": {"eV": 0.3, "percent_of_their_mean": 31}, "zero-point_change_eV": -0.06, "rates": {"100 °C": {"prefactor_THz": 130.0, "log10_of_the_rate_per_second": {"r²SCAN": 3.2, "HSE06": 1.3, "DD-PBE0": 1.5, "HISS": -0.9, "HSE06, relaxed": 0.3}, "range_in_decades": 4.1}, "250 °C": {"prefactor_THz": 110.0, "log10_of_the_rate_per_second": {"r²SCAN": 6.2, "HSE06": 4.9, "DD-PBE0": 5.0, "HISS": 3.3, "HSE06, relaxed": 4.2}, "range_in_decades": 2.9}, "400 °C": {"prefactor_THz": 110.0, "log10_of_the_rate_per_second": {"r²SCAN": 8.0, "HSE06": 6.9, "DD-PBE0": 7.0, "HISS": 5.7, "HSE06, relaxed": 6.4}, "range_in_decades": 2.3}}}, {"hop": "the vacancy moves", "saddles_on_the_way": 2, "film's_change": {"furthest_move": "O by 2.81 Å", "move_over_0.5_Å": "4 O and 2 In", "bonds_broken": "10 In–O", "bonds_made": "12 In–O"}, "saddle": {"its_unstable_mode_moves_most": "O", "moving_O's_metals": "In at 2.06 Å (6 O), In at 2.07 Å (6 O), In at 2.12 Å (6 O)", "atoms_within_3.5_Å_of_the_moving_O_xyz": "O 0.00 0.00 0.00; In -0.41 -0.26 -2.01; In 1.47 1.39 0.47; In -1.27 -1.22 1.18; O -0.56 0.24 2.56; O 1.70 0.67 -1.99; O -2.01 -1.68 -1.18; O -0.95 1.92 -2.09; O 2.44 -0.38 1.72; In 2.50 -1.44 -0.89; O 1.00 -1.79 -2.32; In -2.32 2.29 -0.49; O -0.22 -2.97 1.52", "imaginary_wavenumber_cm⁻¹": 111}, "end": {"metals_about_the_emptied_site": "In4"}, "end_over_the_start_eV": {"r²SCAN": -0.19, "HSE06": -0.14, "DD-PBE0": -0.15, "HISS": -0.1, "HSE06, relaxed": -0.11}, "barrier_eV": {"r²SCAN": 0.87, "HSE06": 0.69, "DD-PBE0": 0.7, "HISS": 0.51, "HSE06, relaxed": 0.81}, "barrier's_range_across_methods": {"eV": 0.36, "percent_of_their_mean": 51}, "zero-point_change_eV": 0.06, "rates": {"100 °C": {"prefactor_THz": 0.21, "log10_of_the_rate_per_second": {"r²SCAN": -0.5, "HSE06": 2.0, "DD-PBE0": 1.9, "HISS": 4.4, "HSE06, relaxed": 0.4}, "range_in_decades": 4.9}, "250 °C": {"prefactor_THz": 0.29, "log10_of_the_rate_per_second": {"r²SCAN": 3.0, "HSE06": 4.8, "DD-PBE0": 4.7, "HISS": 6.5, "HSE06, relaxed": 3.7}, "range_in_decades": 3.5}, "400 °C": {"prefactor_THz": 0.32, "log10_of_the_rate_per_second": {"r²SCAN": 5.0, "HSE06": 6.3, "DD-PBE0": 6.3, "HISS": 7.7, "HSE06, relaxed": 5.4}, "range_in_decades": 2.7}}}, {"hop": "the vacancy moves", "saddles_on_the_way": 1, "film's_change": {"furthest_move": "O by 2.22 Å", "move_over_0.5_Å": "5 O", "bonds_broken": "5 In–O", "bonds_made": "8 In–O"}, "saddle": {"its_unstable_mode_moves_most": "O", "moving_O's_metals": "Sn at 2.04 Å (6 O), In at 2.06 Å (5 O), In at 2.22 Å (6 O), In at 2.62 Å (6 O)", "atoms_within_3.5_Å_of_the_moving_O_xyz": "O 0.00 0.00 0.00; Sn 1.35 1.47 -0.40; In -0.94 -1.80 -0.35; In -1.60 1.16 1.02; O 0.37 2.06 1.35; In 1.18 0.11 2.34; O -2.66 -0.52 0.33; O -0.81 -0.62 2.56; O 0.56 -1.82 -2.02; O 2.63 0.62 0.95; O 2.19 0.54 -1.95; O 0.14 2.59 -1.59; In 2.73 -1.35 -1.45; O -2.26 -1.65 -2.06", "imaginary_wavenumber_cm⁻¹": 102}, "end": {"metals_about_the_emptied_site": "In3Sn"}, "end_over_the_start_eV": {"r²SCAN": 0.8, "HSE06": 0.95, "DD-PBE0": 0.93, "HISS": 1.17, "HSE06, relaxed": 1.0}, "barrier_eV": {"r²SCAN": 1.33, "HSE06": 1.22, "DD-PBE0": 1.23, "HISS": 1.17, "HSE06, relaxed": 1.34}, "barrier's_range_across_methods": {"eV": 0.17, "percent_of_their_mean": 14}, "zero-point_change_eV": 0.02, "rates": {"100 °C": {"prefactor_THz": 0.81, "log10_of_the_rate_per_second": {"r²SCAN": -6.0, "HSE06": -4.6, "DD-PBE0": -4.7, "HISS": -3.9, "HSE06, relaxed": -6.2}, "range_in_decades": 2.3}, "250 °C": {"prefactor_THz": 0.95, "log10_of_the_rate_per_second": {"r²SCAN": -0.8, "HSE06": 0.2, "DD-PBE0": 0.2, "HISS": 0.7, "HSE06, relaxed": -0.9}, "range_in_decades": 1.6}, "400 °C": {"prefactor_THz": 1.0, "log10_of_the_rate_per_second": {"r²SCAN": 2.1, "HSE06": 2.9, "DD-PBE0": 2.8, "HISS": 3.2, "HSE06, relaxed": 2.0}, "range_in_decades": 1.3}}, "notes": ["In HISS there is little or no barrier back, so the end wouldn't last."]}]}, {"charge": "0", "start": {"vacant_O_site_in_the_perfect_film": {"its_metals_(and_how_many_O_each_has)": "In at 2.04 Å (4 O), In at 2.14 Å (5 O), In at 2.27 Å (6 O), In at 2.47 Å (6 O)", "Bader_charge_e": -1.23, "electron's_potential_energy_over_the_mean_at_O_eV": -0.0}, "trapped_electrons": {"of_the_highest_filled_level": "In with 4 O has 22% (and gains 0.61 e), In with 4 O has 7% (and gains 0.20 e)", "closest_of_those_metals": "In–In at 3.28 Å, against 3.35 in the perfect film"}}, "search": "14 relaxations at neighbouring places, 9 NEBs and 7 saddles", "ionising": "It can give electrons to the conduction band. In r²SCAN the lowest such way found has its top 0.00 eV over the start. That is only an upper bound, and has no rate, since the band lies well over its true edge at this k-point.", "hops": "None with a converged saddle and its electrons trapped all the way was found within about 3.5 eV, which doesn't show that there is none.", "notes": ["The search went on past any minimum in which its electrons stayed on the same two metals, or in the same lone pair of a Sn, Sb or Ge, and counted that as its own site."]}], "note_on_the_runs": "A run of rough relaxations has up to four, with the time of all and the steps of the longest.", "run_times": ["rough r²SCAN relaxations of a search, in our DFT code, 8 runs (154 atoms): 142 to 2,646 s each on 4 vCPUs (AMD EPYC, Intel Xeon).", "rough r²SCAN bands, with their saddles and descents, in our DFT code, 23 runs (154 atoms): 194 to 4,278 s each on 4 vCPUs (AMD EPYC, AMD EPYC 9755, Intel Xeon).", "r²SCAN saddle search and single point, in our DFT code, 3 runs (154 atoms): 259 to 275 s each on 8 vCPUs (AMD EPYC 9755).", "single points in HSE06, DD-PBE0, HISS, with the search for lower states, in our DFT code, 6 runs (154 atoms): 35 to 54 s each on one H100.", "HSE06 saddle search and single point, in our DFT code, 3 runs (154 atoms): 28 to 55 s each on one H100.", "r²SCAN relaxation and single point, in our DFT code, 4 runs (154 atoms): 225 to 268 s each on 8 vCPUs (AMD EPYC 9755).", "HSE06 relaxation and single point, in our DFT code, 3 runs (154 atoms): 22 to 23 s each on one H100.", "the whole cell's rough r²SCAN force constants, by finite differences, in our DFT code, 5 runs (154 atoms): 137 to 162 s each on one H100.", "single points in r²SCAN, HSE06, DD-PBE0, HISS, with the search for lower states, in our DFT code, 2 runs (154 atoms): 38 to 41 s each on one H100."]}